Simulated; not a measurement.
{"material": "P6/mmm ScB₂(0001) on P6₃22 SrTa₄O₁₁(10-12)", "family": "metals on semiconductors and insulators", "design": {"substrate": "SrTa4O11", "film": "ScB2", "fit": 1}, "method": "One abrupt interface between two stoichiometric slabs in vacuum, at 0 K, with the film strained to the substrate. Indices are on the axes of each space group's standard setting. Each crystal was relaxed beforehand in r²SCAN+rVV10 in VASP. The learned potential PET-MAD ranked its faces and endings, and with D3 chose the arrangement, and but for magnetic metals and some other magnets set the film's thinning and inner displacements and each slab's far face, which DFT holds as they are. r²SCAN+rVV10 in our DFT code (PAW, 480 eV, dipole correction) relaxed up to 6 Å on each side of the interface, and the same atoms of each slab alone, for up to three pairs of endings. The values are those of the pair with the highest work of separation less the cost of its two cuts, which is the potential's less what the bare slabs gain in DFT. That pair's bare substrate is then looked up in a table, made once beforehand, of the slabs that this library's calculations relaxed for the same cut of that face. The lowest in the same cell and on the same k-mesh is taken, unless one on another mesh, or in a smaller cell that tiles this one, is clearly lower. Any with more paired anions is passed over. The table's slab is run as it stands, in this cell and on this k-mesh, and here it's 0.21 J/m² lower than the search's own. So the work of separation, the substrate's bare levels and the dipole are that slab's. The bare film is the search's own, and may not be its lowest. The field that carries the joined cell's band edges to the interface is still fitted with the search's own slab. Band edges are those of the unstrained bulk crystals in HSE06, plus any spin–orbit shift, lined up by the atoms' potentials in each slab's middle, and followed to the interface along any field there. The spin–orbit shifts of SrTa₄O₁₁ are from r²SCAN in VASP.", "check_against_measurements": {"summary": "The barriers were compared with published measurements on 249 pairs, whatever face was measured and with a pair's two barriers related by its measured gap, and were 0.45 eV off for electrons and 0.53 for holes (root mean square), with the largest misses on wide gaps. Their differences between two substrates under one metal beat predicting none, though for electrons only narrowly without the gaps of over 5 eV, but those between two metals on one substrate didn't: they were 0.44 eV off against 0.38, though 70% of those measured at 0.2 eV or more had the right sign. The works were compared with those of 62 pairs, mostly from liquid drops on ceramics or glass and then raised by 28% (the median by which the solid metals' calculated surface energies exceed their liquids' measured surface tensions), and were 0.76 J/m² too high on average, most of all on nitrides, SiC and diamond, and their differences were worse than predicting none (1.04 against 0.54 J/m²). The dipole is unchecked. Where two metals' barriers were calculated to differ by 0.65 eV or more, the measured difference was typically a third of that, so a ranking of metals is the calculation's, and may not hold in real contacts. The 25 electron barriers that were calculated at 0.6 eV or less, with 1.5 eV or more for holes, were 0.5 eV too low on average. About a fifth of the library was added after this comparison: most of its magnets, ordered alloys and semimetals, every crystal of over 24 atoms, and those with Pr, Nd or a noble gas. Eleven electron barriers with those metals, seven of them Cr's, were then 0.77 eV off, or 0.43 without Cr on BN, which was 2.2 eV too low. Three more were stopped unfinished.", "properties": {"electron barrier": {"bar": "missed, with an error in a change of substrate of 0.63 eV, against a bar of 0.40 and 1.31 for predicting no change", "least_change_taken_as_resolved": "0.65 eV"}, "hole barrier": {"bar": "missed, with an error in a change of substrate of 0.80 eV, against a bar of 0.40 and 1.71 for predicting no change", "least_change_taken_as_resolved": "0.8 eV"}}, "failed": {"a barrier's change between two metals on one substrate": "an error of 0.44 eV, against a bar of 0.40 and 0.38 for predicting no change", "work of separation": "an error in a change of 1.04 J/m², against a bar of 0.45 and 0.54 for predicting no change"}}, "known_limit": "Against measurements of liquid metals on crystals with a gap, this method's works of separation did worse than predicting no change. They are those of ideal, clean faces, and can be many times the measured ones, above all on diamond, SiC and nitrides.", "warnings": ["Only those faces of SrTa₄O₁₁ that have small cells were tried, so it may have one of lower energy.", "Nothing tests how far the two crystals would react in time, or whether this interface could be grown. Other faces, endings or oxygen contents can give very different values."], "caution": "Some of these results are doubtful; see the notes after them.", "substrate": {"formula": "SrTa4O11", "space_group": "P6_322", "lattice_lengths_A": [6.243, 6.243, 12.349], "face": "(10-12)", "cells_in_the_ending": 1, "outer_planes_before_relaxing": "Ta₂O₂, O₃ at 0.5 Å, O₃ at 0.6 Å, SrTaO at 1.0 Å", "on_the_relaxed_bare_face": "each element's outermost atom lies at a depth of 0.0 Å for O, 0.9 Å for Ta and 1.0 Å for Sr", "hse06_gap_eV": 4.9, "r2scan_rvv10_gap_without_spin_orbit_coupling_eV": 4.09, "spin_orbit_coupling_included": true, "bare_ionisation_energy_eV": 7.74, "bare_electron_affinity_eV": 2.84}, "film": {"formula": "ScB2", "space_group": "P6/mmm", "lattice_lengths_A": [3.143, 3.143, 3.53], "face": "(0001)", "cells_in_the_ending": 1, "outer_planes_before_relaxing": "Sc, B₂ at 1.8 Å", "on_the_relaxed_bare_face": "each element's outermost atom lies at a depth of 0.0 Å for Sc and 1.7 Å for B", "note": "The lattice lengths are the unstrained crystal's, and the bare levels the strained film's.", "bare_work_function_eV": 4.01}, "fit": "12 cells of ScB₂(0001) on 1 of SrTa₄O₁₁(10-12), with [11-20] along [1-210], in 102.5 Å² and 304 atoms; the film is strained by +0.5% and −0.7% in the plane and +0.1% along its normal", "values": {"electron_barrier_eV": 0.38, "hole_barrier_eV": 4.52, "work_of_separation_J_per_m2": 2.62, "shortest_distance_across_A": 2.08, "interface_dipole_eV": 0.79}, "standard_errors": {}, "definitions": {"electron_barrier_eV": "The substrate's conduction edge less the Fermi level.", "hole_barrier_eV": "The Fermi level less the substrate's valence edge.", "work_of_separation_J_per_m2": "The energy to part the interface into two relaxed slabs, with the film still strained.", "shortest_distance_across_A": "The shortest distance between an atom of the substrate and one of the film.", "interface_dipole_eV": "How far joining raises the film's levels against the substrate's, from where a common vacuum level puts them."}, "search": ["the learned potential PET-MAD, with D3's dispersion, relaxed 32 placings of 4 pairs of endings, and has a work of separation of 3.10 J/m² for this one, against its own bare slabs", "SrTa₄O₁₁ ends, before relaxing and in one cell of its face, in Ta₂O₂, O₃ at 0.5 Å, O₃ at 0.6 Å, SrTaO at 1.0 Å", "ScB₂ ends, before relaxing and in one cell of its face, in Sc, B₂ at 1.8 Å"], "other_endings": ["with SrTa₄O₁₁ ending in O, Ta₂O₂ at 1.2 Å, O₅ at 1.7 Å, SrTaO at 2.1 Å (the cut goes through a plane of Ta₂O₄, and leaves it partly filled, with O), the search's own cells rank 0.43 J/m² behind in the same DFT, and that pair was taken no further", "with ScB₂ ending in B₂, Sc at 1.8 Å, the search's own cells rank 0.80 J/m² behind in the same DFT, and that pair was taken no further"], "bonding": "shortest distance across 2.08 Å (Sc–O, the film's atom first); contacts within 1.17 times their covalent radii and 0.7 Å of both atoms' shortest: Sc–O 23.4 per nm² at 2.08–2.72 Å, Sc–Ta 2.9 per nm² at 2.69–2.93 Å", "structure": {"cell_A": [[6.243, 0.0, 0.0], [0.0, 16.414, 0.0], [0.0, 0.0, 46.08]], "symbols": "O O Ta Ta O O O O O O Sr Ta O O Ta Ta O O O O Sr Ta O O O O O O Ta Ta O O O O Ta Ta O O O O O O Sr Ta O O Ta Ta O O O O Sr Ta O O O O O O Ta Ta O O O O Ta Ta O O O O O O Sr Ta O O Ta Ta O O O O Sr Ta O O O O O O Ta Ta O O O O Ta Ta O O O O O O Sr Ta O O Ta Ta O O O O Sr Ta O O O O O O Ta Ta O O O O Ta Ta O O O O O O Sr Ta O O Ta Ta O O O O Sr Ta O O O O O O Ta Ta O O B B Sc B B Sc B B Sc B B Sc B B Sc B B Sc B B Sc B B Sc B B Sc B B Sc B B Sc B B Sc B B Sc B B Sc B B Sc B B Sc B B Sc B B Sc B B Sc B B Sc B B Sc B B Sc B B Sc B B Sc B B Sc B B Sc B B Sc B B Sc B B Sc B B Sc B B Sc B B Sc B B Sc B B Sc B B Sc B B Sc B B Sc B B Sc B B Sc B B Sc B B Sc B B Sc B B Sc B B Sc B B Sc B B Sc B B Sc B B Sc", "substrate_atoms": 160, "positions_from_the_learned_potential_A": [[3.48, 1.71, 6.58], [1.03, 11.88, 6.63], [5.02, 1.0, 7.27], [4.05, 9.01, 7.23], [1.61, 6.62, 6.84], [5.71, 9.68, 6.75], [2.03, 14.91, 7.05], [2.36, 3.91, 7.04], [2.35, 9.58, 6.74], [0.56, 1.55, 6.81], [6.18, 13.76, 7.46], [2.9, 5.62, 7.57], [4.24, 7.16, 7.32], [4.69, 15.64, 7.57], [1.99, 2.21, 7.94], [0.98, 10.57, 7.81], [5.01, 1.68, 8.92], [4.03, 9.75, 8.86], [4.74, 4.76, 8.27], [3.97, 13.29, 8.6], [0.04, 6.83, 8.76], [2.9, 14.95, 8.61], [0.76, 3.15, 9.15], [2.2, 11.39, 9.19], [2.4, 0.55, 8.85], [2.2, 5.76, 9.29], [6.0, 11.71, 9.01], [1.38, 14.05, 9.43], [4.13, 11.64, 9.69], [5.05, 3.55, 9.69], [0.55, 9.14, 9.53], [3.09, 3.08, 9.59], [0.0, 4.9, 10.56], [3.66, 15.1, 10.66], [1.98, 4.39, 10.75], [1.06, 12.63, 10.74], [4.73, 10.39, 11.07], [3.09, 12.42, 11.16], [5.22, 2.35, 11.26], [5.61, 7.36, 11.15], [5.46, 13.04, 11.12], [3.9, 4.78, 11.14], [3.14, 0.95, 11.4], [0.03, 9.23, 11.4], [0.96, 10.96, 11.68], [1.58, 2.97, 11.94], [5.36, 5.73, 12.18], [4.01, 13.94, 12.18], [1.58, 5.73, 12.18], [1.54, 13.94, 12.18], [1.58, 8.48, 12.43], [0.96, 0.5, 12.68], [3.12, 10.43, 12.86], [0.0, 2.22, 12.86], [3.89, 6.61, 13.19], [5.47, 14.81, 13.19], [5.63, 4.07, 13.19], [5.28, 9.19, 13.24], [3.12, 15.44, 13.26], [4.67, 1.2, 13.49], [1.12, 15.21, 13.64], [2.0, 7.0, 13.64], [3.74, 12.72, 13.69], [6.24, 6.59, 13.82], [3.12, 8.42, 14.61], [0.62, 2.3, 14.74], [5.13, 8.02, 14.8], [4.24, 16.22, 14.8], [1.54, 13.82, 14.95], [0.0, 15.99, 15.18], [2.16, 5.83, 15.2], [2.35, 0.2, 15.25], [0.77, 8.41, 15.25], [2.5, 10.95, 15.25], [6.24, 4.59, 15.57], [3.12, 12.8, 15.57], [4.08, 14.52, 15.75], [4.7, 6.54, 16.0], [2.23, 9.29, 16.25], [0.89, 1.08, 16.25], [4.7, 9.29, 16.25], [4.66, 1.08, 16.25], [4.7, 12.04, 16.5], [4.08, 4.06, 16.75], [0.0, 13.99, 16.93], [3.12, 5.78, 16.93], [0.77, 10.17, 17.25], [2.35, 1.96, 17.25], [2.5, 7.63, 17.25], [2.16, 12.75, 17.3], [6.24, 2.59, 17.33], [1.54, 4.76, 17.56], [4.24, 2.36, 17.71], [5.13, 10.57, 17.71], [0.62, 16.28, 17.76], [3.12, 10.16, 17.89], [0.0, 11.99, 18.68], [3.74, 5.86, 18.81], [2.0, 11.58, 18.86], [1.12, 3.37, 18.86], [4.67, 0.97, 19.01], [3.12, 3.14, 19.24], [5.28, 9.39, 19.27], [5.63, 14.51, 19.32], [5.47, 3.77, 19.32], [3.89, 11.97, 19.32], [3.12, 8.15, 19.64], [6.24, 16.36, 19.64], [0.96, 1.67, 19.82], [1.58, 10.1, 20.07], [5.36, 12.85, 20.32], [4.01, 4.65, 20.32], [1.58, 12.85, 20.32], [1.54, 4.65, 20.32], [1.58, 15.61, 20.57], [0.93, 7.63, 20.77], [3.1, 1.15, 21.02], [6.23, 9.37, 20.95], [3.91, 13.8, 21.37], [5.45, 5.54, 21.36], [5.67, 11.23, 21.37], [5.24, 16.27, 21.42], [3.13, 6.18, 21.3], [4.68, 8.35, 21.63], [1.16, 5.97, 21.7], [2.01, 14.11, 21.71], [3.79, 3.43, 21.92], [0.04, 13.85, 22.02], [2.84, 15.62, 22.85], [0.62, 9.4, 22.88], [4.91, 15.13, 22.99], [4.26, 6.86, 22.83], [1.64, 4.49, 22.98], [0.04, 6.61, 23.27], [2.2, 12.98, 23.37], [2.32, 1.79, 23.57], [2.33, 7.23, 23.26], [0.31, 15.88, 23.99], [0.23, 11.71, 23.67], [3.13, 3.55, 23.74], [4.1, 5.25, 23.95], [4.81, 13.42, 24.07], [2.14, 0.09, 24.61], [0.82, 8.14, 24.32], [4.0, 15.65, 24.91], [4.76, 8.04, 24.32], [4.84, 2.73, 24.55], [4.89, 11.62, 26.08], [0.05, 4.58, 24.64], [3.36, 12.4, 24.84], [0.73, 1.35, 25.78], [2.39, 8.94, 25.18], [1.84, 15.3, 26.16], [2.34, 4.06, 25.71], [6.2, 9.49, 25.64], [1.84, 11.82, 26.04], [4.19, 9.74, 25.16], [5.17, 0.82, 24.88], [0.62, 6.93, 25.97], [3.33, 1.31, 25.95], [5.11, 4.36, 39.5], [3.54, 3.45, 39.5], [5.1, 2.54, 37.88], [5.11, 4.37, 36.07], [3.55, 3.45, 36.07], [5.11, 2.54, 34.32], [5.11, 4.37, 32.55], [3.55, 3.46, 32.55], [5.11, 2.55, 30.78], [5.11, 4.35, 28.98], [3.55, 3.43, 28.94], [5.09, 2.44, 27.24], [0.42, 7.1, 39.5], [5.1, 6.19, 39.5], [0.42, 5.28, 37.88], [0.42, 7.1, 36.07], [5.11, 6.19, 36.07], [0.42, 5.28, 34.32], [0.42, 7.1, 32.55], [5.11, 6.19, 32.55], [0.43, 5.28, 30.78], [0.46, 7.12, 29.04], [5.12, 6.18, 28.96], [0.49, 5.36, 27.4], [1.98, 4.36, 39.5], [0.42, 3.45, 39.5], [1.98, 2.54, 37.88], [1.98, 4.37, 36.07], [0.42, 3.45, 36.07], [1.98, 2.54, 34.32], [1.98, 4.37, 32.55], [0.42, 3.46, 32.55], [1.99, 2.55, 30.79], [2.01, 4.34, 28.99], [0.44, 3.43, 28.95], [1.99, 2.5, 27.15], [3.54, 7.1, 39.5], [1.98, 6.19, 39.5], [3.54, 5.28, 37.88], [3.55, 7.1, 36.07], [1.99, 6.19, 36.07], [3.55, 5.28, 34.32], [3.55, 7.1, 32.55], [1.98, 6.19, 32.55], [3.56, 5.27, 30.77], [3.57, 7.11, 28.95], [2.03, 6.2, 28.97], [3.52, 5.16, 27.2], [5.11, 9.83, 39.5], [3.54, 8.93, 39.5], [5.1, 8.01, 37.88], [5.11, 9.84, 36.07], [3.55, 8.93, 36.07], [5.11, 8.02, 34.32], [5.11, 9.84, 32.55], [3.55, 8.93, 32.55], [5.11, 8.01, 30.79], [5.11, 9.84, 29.04], [3.56, 8.92, 29.05], [5.23, 8.02, 27.25], [0.42, 12.57, 39.5], [5.1, 11.66, 39.5], [0.42, 10.75, 37.88], [0.42, 12.57, 36.07], [5.11, 11.66, 36.07], [0.42, 10.75, 34.32], [0.42, 12.58, 32.55], [5.11, 11.66, 32.55], [0.41, 10.75, 30.82], [0.39, 12.58, 29.04], [5.1, 11.67, 29.11], [0.36, 10.83, 27.27], [1.98, 9.83, 39.5], [0.42, 8.93, 39.5], [1.98, 8.01, 37.88], [1.98, 9.84, 36.07], [0.42, 8.93, 36.07], [1.98, 8.02, 34.32], [1.98, 9.84, 32.55], [0.42, 8.93, 32.55], [1.99, 8.01, 30.79], [1.95, 9.84, 29.01], [0.43, 8.93, 28.99], [2.08, 8.09, 27.2], [3.54, 12.57, 39.5], [1.98, 11.66, 39.5], [3.54, 10.75, 37.88], [3.55, 12.57, 36.07], [1.99, 11.66, 36.07], [3.55, 10.75, 34.32], [3.55, 12.58, 32.55], [1.98, 11.66, 32.55], [3.54, 10.75, 30.82], [3.51, 12.6, 29.09], [1.93, 11.69, 29.13], [3.45, 10.86, 27.52], [5.11, 15.31, 39.5], [3.54, 14.4, 39.5], [5.1, 13.48, 37.88], [5.11, 15.31, 36.07], [3.55, 14.4, 36.07], [5.11, 13.49, 34.32], [5.11, 15.31, 32.55], [3.55, 14.4, 32.55], [5.1, 13.49, 30.82], [5.1, 15.29, 29.05], [3.53, 14.4, 29.07], [5.03, 13.41, 27.35], [0.42, 1.63, 39.5], [5.1, 0.72, 39.5], [0.42, 16.22, 37.88], [0.42, 1.63, 36.07], [5.11, 0.72, 36.07], [0.42, 16.22, 34.32], [0.42, 1.63, 32.55], [5.11, 0.72, 32.55], [0.42, 16.23, 30.81], [0.43, 1.63, 29.03], [5.09, 0.72, 29.03], [0.42, 16.23, 27.39], [1.98, 15.31, 39.5], [0.42, 14.4, 39.5], [1.98, 13.48, 37.88], [1.98, 15.31, 36.07], [0.42, 14.4, 36.07], [1.98, 13.49, 34.32], [1.98, 15.31, 32.55], [0.42, 14.4, 32.55], [1.97, 13.49, 30.83], [1.98, 15.3, 29.13], [0.41, 14.4, 29.05], [1.96, 13.54, 27.34], [3.54, 1.63, 39.5], [1.98, 0.72, 39.5], [3.54, 16.22, 37.88], [3.55, 1.63, 36.07], [1.99, 0.72, 36.07], [3.55, 16.22, 34.32], [3.55, 1.63, 32.55], [1.98, 0.72, 32.55], [3.54, 16.23, 30.81], [3.54, 1.62, 29.04], [1.99, 0.72, 29.0], [3.58, 16.13, 27.29]], "relaxed_positions_A": [[3.48, 1.71, 6.58], [1.03, 11.88, 6.63], [5.02, 1.0, 7.27], [4.05, 9.01, 7.23], [1.61, 6.62, 6.84], [5.71, 9.68, 6.75], [2.03, 14.91, 7.05], [2.36, 3.91, 7.04], [2.35, 9.58, 6.74], [0.56, 1.55, 6.81], [6.18, 13.76, 7.46], [2.9, 5.62, 7.57], [4.24, 7.16, 7.32], [4.69, 15.64, 7.57], [1.99, 2.21, 7.94], [0.98, 10.57, 7.81], [5.01, 1.68, 8.92], [4.03, 9.75, 8.86], [4.74, 4.76, 8.27], [3.97, 13.29, 8.6], [0.04, 6.83, 8.76], [2.9, 14.95, 8.61], [0.76, 3.15, 9.15], [2.2, 11.39, 9.19], [2.4, 0.55, 8.85], [2.2, 5.76, 9.29], [6.0, 11.71, 9.01], [1.38, 14.05, 9.43], [4.13, 11.64, 9.69], [5.05, 3.55, 9.69], [0.55, 9.14, 9.53], [3.09, 3.08, 9.59], [0.0, 4.9, 10.56], [3.66, 15.1, 10.66], [1.98, 4.39, 10.75], [1.06, 12.63, 10.74], [4.73, 10.39, 11.07], [3.09, 12.42, 11.16], [5.22, 2.35, 11.26], [5.61, 7.36, 11.15], [5.46, 13.04, 11.12], [3.9, 4.78, 11.14], [3.14, 0.95, 11.4], [0.03, 9.23, 11.4], [0.96, 10.96, 11.68], [1.58, 2.97, 11.94], [5.36, 5.73, 12.18], [4.01, 13.94, 12.18], [1.58, 5.73, 12.18], [1.54, 13.94, 12.18], [1.58, 8.48, 12.43], [0.96, 0.5, 12.68], [3.12, 10.43, 12.86], [0.0, 2.22, 12.86], [3.89, 6.61, 13.19], [5.47, 14.81, 13.19], [5.63, 4.07, 13.19], [5.28, 9.19, 13.24], [3.12, 15.44, 13.26], [4.67, 1.2, 13.49], [1.12, 15.21, 13.64], [2.0, 7.0, 13.64], [3.74, 12.72, 13.69], [6.24, 6.59, 13.82], [3.12, 8.42, 14.61], [0.62, 2.3, 14.74], [5.13, 8.02, 14.8], [4.24, 16.22, 14.8], [1.54, 13.82, 14.95], [0.0, 15.99, 15.18], [2.16, 5.83, 15.2], [2.35, 0.2, 15.25], [0.77, 8.41, 15.25], [2.5, 10.95, 15.25], [6.24, 4.59, 15.57], [3.12, 12.8, 15.57], [4.08, 14.52, 15.75], [4.7, 6.54, 16.0], [2.23, 9.29, 16.25], [0.89, 1.08, 16.25], [4.7, 9.29, 16.25], [4.66, 1.08, 16.25], [4.7, 12.04, 16.5], [4.08, 4.06, 16.75], [0.0, 13.99, 16.93], [3.12, 5.78, 16.93], [0.77, 10.17, 17.25], [2.35, 1.96, 17.25], [2.5, 7.63, 17.25], [2.16, 12.75, 17.3], [6.24, 2.59, 17.33], [1.54, 4.76, 17.56], [4.24, 2.36, 17.71], [5.13, 10.57, 17.71], [0.62, 16.28, 17.76], [3.12, 10.16, 17.89], [0.0, 11.99, 18.68], [3.74, 5.86, 18.81], [2.0, 11.58, 18.86], [1.12, 3.37, 18.86], [4.67, 0.97, 19.01], [3.12, 3.14, 19.24], [5.28, 9.39, 19.27], [5.63, 14.51, 19.32], [5.47, 3.77, 19.32], [3.89, 11.97, 19.32], [3.12, 8.15, 19.64], [6.24, 16.36, 19.64], [0.96, 1.67, 19.82], [1.58, 10.1, 20.07], [5.36, 12.85, 20.32], [4.01, 4.65, 20.32], [1.58, 12.85, 20.32], [1.54, 4.65, 20.32], [1.58, 15.61, 20.57], [0.95, 7.65, 20.78], [3.11, 1.16, 21.06], [6.23, 9.36, 21.0], [3.9, 13.75, 21.34], [5.46, 5.56, 21.34], [5.68, 11.24, 21.35], [5.24, 16.25, 21.37], [3.14, 6.19, 21.29], [4.67, 8.36, 21.62], [1.17, 5.97, 21.72], [2.01, 14.12, 21.73], [3.72, 3.47, 21.83], [0.04, 13.85, 22.0], [2.85, 15.63, 22.84], [0.59, 9.4, 22.92], [4.92, 15.14, 23.0], [4.29, 6.84, 22.83], [1.64, 4.52, 22.96], [0.05, 6.61, 23.26], [2.18, 13.06, 23.39], [2.27, 1.79, 23.54], [2.35, 7.25, 23.28], [0.33, 15.89, 23.94], [0.23, 11.75, 23.69], [3.11, 3.52, 23.76], [4.12, 5.23, 23.88], [4.79, 13.47, 24.08], [2.13, 0.11, 24.64], [0.89, 8.12, 24.36], [3.99, 15.7, 24.93], [4.73, 7.99, 24.34], [4.87, 2.63, 24.16], [4.93, 11.6, 26.0], [0.03, 4.51, 24.59], [3.34, 12.4, 24.87], [0.77, 1.29, 25.76], [2.41, 8.99, 25.26], [1.82, 15.24, 26.13], [2.4, 4.0, 25.62], [6.21, 9.42, 25.66], [1.77, 11.85, 25.99], [4.27, 9.73, 25.13], [5.18, 0.83, 24.83], [0.66, 6.87, 25.94], [3.46, 1.39, 25.95], [5.09, 4.32, 39.5], [3.53, 3.41, 39.5], [5.09, 2.5, 37.88], [5.09, 4.33, 36.07], [3.53, 3.41, 36.07], [5.09, 2.51, 34.31], [5.09, 4.33, 32.55], [3.53, 3.42, 32.55], [5.1, 2.51, 30.78], [5.1, 4.32, 29.01], [3.55, 3.41, 28.96], [5.06, 2.4, 27.3], [0.41, 7.06, 39.5], [5.09, 6.15, 39.5], [0.41, 5.24, 37.88], [0.41, 7.06, 36.07], [5.1, 6.15, 36.07], [0.41, 5.24, 34.31], [0.41, 7.06, 32.55], [5.09, 6.15, 32.55], [0.42, 5.24, 30.77], [0.43, 7.07, 29.04], [5.1, 6.14, 28.98], [0.47, 5.32, 27.41], [1.97, 4.32, 39.5], [0.41, 3.41, 39.5], [1.97, 2.5, 37.88], [1.97, 4.33, 36.07], [0.41, 3.41, 36.07], [1.97, 2.51, 34.31], [1.97, 4.33, 32.55], [0.41, 3.42, 32.55], [1.98, 2.5, 30.78], [1.99, 4.32, 28.99], [0.42, 3.41, 28.96], [1.99, 2.48, 27.2], [3.53, 7.06, 39.5], [1.97, 6.15, 39.5], [3.53, 5.24, 37.88], [3.53, 7.06, 36.07], [1.97, 6.15, 36.07], [3.53, 5.24, 34.31], [3.53, 7.06, 32.55], [1.97, 6.15, 32.55], [3.54, 5.24, 30.75], [3.56, 7.06, 28.93], [2.01, 6.16, 28.99], [3.51, 5.13, 27.19], [5.09, 9.79, 39.5], [3.53, 8.89, 39.5], [5.09, 7.97, 37.88], [5.09, 9.8, 36.07], [3.53, 8.89, 36.07], [5.09, 7.98, 34.31], [5.09, 9.8, 32.55], [3.53, 8.89, 32.55], [5.1, 7.97, 30.78], [5.09, 9.8, 29.02], [3.54, 8.89, 29.02], [5.22, 7.95, 27.24], [0.41, 12.53, 39.5], [5.09, 11.62, 39.5], [0.41, 10.71, 37.88], [0.41, 12.53, 36.07], [5.1, 11.62, 36.07], [0.41, 10.71, 34.31], [0.41, 12.54, 32.55], [5.09, 11.62, 32.55], [0.4, 10.7, 30.8], [0.39, 12.54, 29.01], [5.07, 11.63, 29.06], [0.34, 10.79, 27.27], [1.97, 9.79, 39.5], [0.41, 8.89, 39.5], [1.97, 7.97, 37.88], [1.97, 9.8, 36.07], [0.41, 8.89, 36.07], [1.97, 7.98, 34.31], [1.97, 9.8, 32.55], [0.41, 8.89, 32.55], [1.98, 7.98, 30.77], [1.95, 9.8, 29.0], [0.41, 8.89, 28.98], [2.04, 8.01, 27.25], [3.53, 12.53, 39.5], [1.97, 11.62, 39.5], [3.53, 10.71, 37.88], [3.53, 12.53, 36.07], [1.97, 11.62, 36.07], [3.53, 10.71, 34.31], [3.53, 12.54, 32.55], [1.97, 11.62, 32.55], [3.52, 10.71, 30.8], [3.51, 12.55, 29.06], [1.93, 11.64, 29.1], [3.41, 10.82, 27.43], [5.09, 15.27, 39.5], [3.53, 14.36, 39.5], [5.09, 13.44, 37.88], [5.09, 15.27, 36.07], [3.53, 14.36, 36.07], [5.09, 13.45, 34.31], [5.09, 15.27, 32.55], [3.53, 14.36, 32.55], [5.09, 13.45, 30.79], [5.09, 15.26, 29.01], [3.53, 14.37, 29.04], [5.03, 13.38, 27.31], [0.41, 1.59, 39.5], [5.09, 0.68, 39.5], [0.41, 16.18, 37.88], [0.41, 1.59, 36.07], [5.1, 0.68, 36.07], [0.41, 16.18, 34.31], [0.41, 1.59, 32.55], [5.09, 0.68, 32.55], [0.41, 16.19, 30.8], [0.42, 1.6, 29.03], [5.09, 0.68, 29.04], [0.46, 16.19, 27.38], [1.97, 15.27, 39.5], [0.41, 14.36, 39.5], [1.97, 13.44, 37.88], [1.97, 15.27, 36.07], [0.41, 14.36, 36.07], [1.97, 13.45, 34.31], [1.97, 15.27, 32.55], [0.41, 14.36, 32.55], [1.96, 13.45, 30.81], [1.98, 15.27, 29.11], [0.4, 14.36, 29.04], [1.96, 13.5, 27.33], [3.53, 1.59, 39.5], [1.97, 0.68, 39.5], [3.53, 16.18, 37.88], [3.53, 1.59, 36.07], [1.97, 0.68, 36.07], [3.53, 16.18, 34.31], [3.53, 1.59, 32.55], [1.97, 0.68, 32.55], [3.53, 16.19, 30.8], [3.54, 1.58, 29.04], [1.99, 0.68, 29.0], [3.56, 16.11, 27.27]], "largest_force_eV_per_A": 0.017}, "notes_on_the_results": {"warnings": ["The slab of SrTa₄O₁₁ carries a field, by which its levels are put 0.13 eV lower at the interface than in its middle. The values are less sure for that.", "The joined cell has rearranged, moving an atom of O in SrTa₄O₁₁ by 1.5 Å, and another search could end elsewhere.", "The crystals have begun to react or mix, and the values include that. These atoms have lost at least half of their shortest bonds to their own crystal, and are bonded to the other: 1 O of SrTa₄O₁₁ (from Ta to Sc).", "Alone, the slab of SrTa₄O₁₁ has rearranged, moving an atom of O by 2.0 Å. Its bare levels are that slab's, and the work is measured against it.", "The method joins the film to the table's slab again only where under 0.5 J/m² of work is left, so this joined cell is the search's own, and may not be the lowest. A lower one would have a higher work, and could have another line-up and dipole.", "The comparison with measurements had each search's own bare slabs and joined cell, so it doesn't test a work that is found this way."]}, "run_times": ["structure search with the learned potential PET-MAD and D3 (304 atoms): 883 s on 16 vCPUs (AMD EPYC).", "r²SCAN+rVV10 potentials and edges of a bulk crystal in our DFT code (32 atoms): 9 s on 16 vCPUs (AMD EPYC).", "HSE06 band edges of a bulk crystal in our DFT code (32 atoms): 24 s on 60 vCPUs (AMD EPYC).", "r²SCAN+rVV10 relaxation of a slab in our DFT code, 10 runs (144 to 304 atoms): 300 to 4,313 s each on 16 vCPUs (Intel Xeon).", "r²SCAN+rVV10 single point of a slab in our DFT code, 3 runs (304 atoms): 418 to 673 s each on 60 vCPUs (Intel Xeon).", "r²SCAN+rVV10 single point of a slab in our DFT code, 4 runs (144 to 160 atoms): 209 to 396 s each on 16 vCPUs (Intel Xeon).", "r²SCAN+rVV10 single point of the table's slab in our DFT code (160 atoms): 482 s on 16 vCPUs (Intel Xeon).", "HSE06 band edges of SrTa₄O₁₁, at listed points and over the zone, in our DFT code (32 atoms): 130 s on 16 vCPUs (Intel Xeon)."]}